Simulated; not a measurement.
{"formula": "Fr2RbGdF6", "space_group": "Fm-3m", "property": "magnetocrystalline anisotropy and orbital moments", "method": {"name": "r²SCAN with spin–orbit coupling, by second variation with a local stand-in for r²SCAN's exchange–correlation kernel in the spins' response", "program": "dft", "known_error": "We haven't tested its orbital moments against measurements."}, "notes": ["These values belong to the calculated collinear order, which may well not be the real one, and another order would have others.", "The crystal and its order are cubic, so to second order in the coupling no direction is favoured. The fourth-order constant that is left isn't calculated.", "Orbital moments are means over a site's atoms, within atomic spheres, in second variation, and positive where parallel to the atom's spin.", "The finest k-mesh has 64 points, with 133 empty bands and a smearing of 0.05 eV.", "The remaining notes are on the crystal's structure and ground state.", "Nearly all the compounds of Fr from which the hull is built are copies of like elements' compounds, so a missing competing phase is likelier than usual.", "The gap of a halide in r²SCAN is typically 25 to 35% too narrow, by our tests.", "With spin–orbit coupling a gap in r²SCAN is usually too narrow, so it needn't be nearer the real one than the gap without.", "r²SCAN can choose the wrong magnetic order, or give one to a crystal that really has none."], "caution": "The crystal's structure or ground state is in some doubt; see the notes after the results.", "structure": {"cell": {"a": 9.783}, "sites": [["Fr", "8c", 0.25, 0.25, 0.25], ["Rb", "4a", 0, 0, 0], ["Gd", "4b", 0.5, 0.5, 0.5], ["F", "24e", 0.2739, 0, 0]], "relaxed_in": "r²SCAN", "starting_structure": "a guess, made by putting other elements into another crystal's structure, with its cell estimated from like compounds, by learned potentials and a fit to DFT's volumes"}, "values": {"anisotropy_constant_MJ_per_m3": null, "spin_magnetisation_T": 0.35, "orbital_moments_μB": {"spins along a": {"Gd": 0.012}}}, "ground_state": {"method": "r²SCAN", "program": "dft", "energy_above_hull_meV_per_atom": 0, "magnetic_order": "ferromagnetic", "kind_of_order_is_decided_in_this_method": false}, "notes_on_the_results": {"notes": ["Spin–orbit coupling is added to the collinear state by second variation. In r²SCAN the spin moments within atomic spheres are Gd 6.83 μB. Without spin–orbit coupling, and on a rough k-mesh, the gap is about 5.8 eV.", "The remaining notes are on the crystal's structure and ground state.", "The magnetic order is undecided, since the lowest states are too close to rank with confidence.", "The gap depends on the order: in r²SCAN and on the same k-points, another state, with opposed spins and no net moment, has a gap that is 0.07 eV wider."]}, "run_times": {"this_property": ["r²SCAN single point with force-theorem magnetic anisotropy (10 atoms, 4×4×4 k-mesh, spin-polarised): 76 s on 4 vCPUs (Intel Xeon)."]}}